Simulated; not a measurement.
{"formula": "CuNb3Se6", "space_group": "P6_3/mcm", "property": "Bader charges", "method": {"name": "r²SCAN, with Bader's analysis of the density", "program": "our DFT code", "known_error": "In our tests on over 100 crystals, our DFT code's and VASP's mean charges of an element differed by 0.01 e in the median, and by about 0.3 e at most, in perchlorates, where our DFT code's match a calculation with all the electrons."}, "notes": ["A Bader charge is not an oxidation state: in a salt it's usually smaller, and in an alloy it also counts how the atoms share the space.", "Our own script averages the atoms' charges, and gives any maximum of the density on a bond between two like atoms of a non-metal or metalloid to those atoms.", "Electrons between the atoms, as in an electride, count as an atom's unless the density has a maximum there."], "structure": {"cell": {"a": 6.073, "c": 12.822}, "sites": [["Cu", "2b", 0, 0, 0], ["Nb", "2a", 0, 0, 0.25], ["Nb", "4c", "1/3", "2/3", 0.25], ["Se", "12k", 0.3376, 0, 0.1213]], "relaxed_in": "r²SCAN", "starting_structure": "a guess, made by putting other elements into another crystal's structure, and relaxing or resizing it with learned potentials"}, "values": {"mean_charges_e": {"Cu": 0.56, "Nb": 1.47, "Se": -0.83}, "mean_basin_volumes_Å3": {"Cu": 12.0, "Nb": 14.2, "Se": 25.0}}, "ground_state": {"method": "r²SCAN", "program": "our DFT code", "energy_above_hull_meV_per_atom": 24, "magnetic_order": "none"}, "run_times": {"this_property": ["Our DFT code, r²SCAN single point with Bader charges (20 atoms, 256 k-points): 12 s on 16 vCPUs (AMD EPYC)."]}}